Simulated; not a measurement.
{"material": "P6₃/mmc MoS₂(0001) on Pnnm CaCl₂(100)", "family": "junctions of semiconductors and insulators", "design": {"substrate": "CaCl2", "film": "MoS2", "fit": 1}, "method": "One abrupt interface between two stoichiometric slabs in vacuum, at 0 K, with the film strained to the substrate. Indices are on the axes of each space group's standard setting. Each crystal was relaxed beforehand in r²SCAN+rVV10 in VASP. The learned potential PET-MAD ranked its faces and endings, and with D3 chose the arrangement, and but for magnetic metals and some other magnets set the film's thinning and inner displacements and each slab's far face, which DFT holds as they are. r²SCAN+rVV10 in our DFT code (PAW, 480 eV, dipole correction) relaxed up to 6 Å on each side of the interface, and the same atoms of each slab alone, for up to three pairs of endings. The values are those of the pair with the highest work of separation less the cost of its two cuts, which is the potential's less what the bare slabs gain in DFT. Band edges are those of the unstrained bulk crystals in HSE06, plus any spin–orbit shift from r²SCAN in VASP, lined up by the atoms' potentials in each slab's middle, and followed to the interface along any field there.", "check_against_measurements": {"summary": "The valence offsets were compared with published measurements on 103 pairs, whatever face was measured, and the conduction offsets on 40, many of them derived from measured gaps. They were 0.91 and 0.93 eV off (root mean square). Half of the valence offsets were within 0.38 eV, but 19 missed by over 1 eV, and the worst by 3.9 eV. Sorted afterwards, those with a face that is said to be made neutral by a partly filled plane, or with a warning of a field, did no better than predicting no change, and those with a gap of over 6 eV were about 1.2 eV off. The work and the dipole are unchecked. About a fifth of the library was added after this comparison: most of its magnets, ordered alloys and semimetals, every crystal of over 24 atoms, and those with Pr, Nd or a noble gas.", "properties": {"valence offset": {"bar": "missed, with a mean error in a change of 0.92 eV, against a bar of 0.35 and 1.76 for predicting no change", "least_change_taken_as_resolved": "0.95 eV"}, "conduction offset": {"bar": "missed, with a mean error in a change of 0.70 eV, against a bar of 0.35 and 1.42 for predicting no change", "least_change_taken_as_resolved": "0.95 eV"}}}, "warnings": ["Nothing tests how far the two crystals would react in time, or whether this interface could be grown. Other faces, endings or oxygen contents can give very different values."], "caution": "Some of these results are doubtful; see the notes after them.", "substrate": {"formula": "CaCl2", "space_group": "Pnnm", "lattice_lengths_A": [6.204, 6.471, 4.142], "face": "(100)", "cells_in_the_ending": 1, "outer_planes_before_relaxing": "Cl, Ca at 1.4 Å, Cl₂ at 3.0 Å (the cut goes through a plane of Cl₂, and leaves it partly filled, with Cl)", "on_the_relaxed_bare_face": "each element's outermost atom lies at a depth of 0.0 Å for Cl and 1.6 Å for Ca", "hse06_gap_eV": 7.04, "r2scan_rvv10_gap_without_spin_orbit_coupling_eV": 6.0, "spin_orbit_coupling_included": false, "bare_ionisation_energy_eV": 9.35, "bare_electron_affinity_eV": 2.31}, "film": {"formula": "MoS2", "space_group": "P6_3/mmc", "lattice_lengths_A": [3.175, 3.175, 12.402], "face": "(0001)", "cells_in_the_ending": 1, "outer_planes_before_relaxing": "S, Mo at 1.6 Å", "on_the_relaxed_bare_face": "each element's outermost atom lies at a depth of 0.0 Å for S and 1.5 Å for Mo", "note": "The lattice lengths are the unstrained crystal's, and the bare levels the strained film's.", "hse06_gap_eV": 1.45, "r2scan_rvv10_gap_without_spin_orbit_coupling_eV": 1.01, "spin_orbit_coupling_included": true, "bare_ionisation_energy_eV": 5.79, "bare_electron_affinity_eV": 4.34}, "fit": "12 cells of MoS₂(0001) on 4 of CaCl₂(100), with [11-20] along [010], in 107.2 Å² and 216 atoms; the film is strained by +1.9% and +0.4% in the plane and −0.1% along its normal", "values": {"valence_offset_eV": 3.08, "conduction_offset_eV": -2.52, "work_of_separation_J_per_m2": 0.13, "shortest_distance_across_A": 3.3, "interface_dipole_eV": -0.49, "alignment": "straddling (type I), with the lower conduction edge in MoS₂ and the higher valence edge in MoS₂"}, "standard_errors": {}, "definitions": {"valence_offset_eV": "The film's valence edge less the substrate's.", "conduction_offset_eV": "The film's conduction edge less the substrate's.", "work_of_separation_J_per_m2": "The energy to part the interface into two relaxed slabs, with the film still strained.", "shortest_distance_across_A": "The shortest distance between an atom of the substrate and one of the film.", "interface_dipole_eV": "How far joining raises the film's levels against the substrate's, from where a common vacuum level puts them."}, "search": ["the learned potential PET-MAD, with D3's dispersion, relaxed 32 placings, and has a work of separation of 0.10 J/m² for this one", "CaCl₂ ends, before relaxing and in one cell of its face, in Cl, Ca at 1.4 Å, Cl₂ at 3.0 Å (the cut goes through a plane of Cl₂, and leaves it partly filled, with Cl)", "MoS₂ ends, before relaxing and in one cell of its face, in S, Mo at 1.6 Å"], "other_endings": [], "bonding": "shortest distance across 3.30 Å (S–Cl, the film's atom first); contacts within 1.17 times their covalent radii and 0.7 Å of both atoms' shortest: none", "structure": {"cell_A": [[0.0, 6.471, 0.0], [-16.57, 0.0, 0.0], [0.0, 0.0, 56.0]], "symbols": "Cl Ca Cl Cl Ca Cl Cl Ca Cl Cl Ca Cl Cl Ca Cl Cl Ca Cl Cl Ca Cl Cl Ca Cl Cl Ca Cl Cl Ca Cl Cl Ca Cl Cl Ca Cl Cl Ca Cl Cl Ca Cl Cl Ca Cl Cl Ca Cl Cl Ca Cl Cl Ca Cl Cl Ca Cl Cl Ca Cl Cl Ca Cl Cl Ca Cl Cl Ca Cl Cl Ca Cl S Mo S S Mo S S Mo S S Mo S S Mo S S Mo S S Mo S S Mo S S Mo S S Mo S S Mo S S Mo S S Mo S S Mo S S Mo S S Mo S S Mo S S Mo S S Mo S S Mo S S Mo S S Mo S S Mo S S Mo S S Mo S S Mo S S Mo S S Mo S S Mo S S Mo S S Mo S S Mo S S Mo S S Mo S S Mo S S Mo S S Mo S S Mo S S Mo S S Mo S S Mo S S Mo S S Mo S S Mo S S Mo S S Mo S S Mo S S Mo S", "substrate_atoms": 72, "positions_from_the_learned_potential_A": [[-12.43, 2.68, 6.54], [-10.36, 3.17, 8.11], [-12.43, 4.24, 9.63], [-10.36, 0.93, 9.66], [-12.43, 6.45, 11.21], [-10.36, 5.39, 12.63], [-12.43, 2.16, 12.89], [-10.36, 3.24, 14.31], [-12.43, 4.32, 15.73], [-10.36, 1.08, 15.99], [-12.43, 0.0, 17.41], [-10.36, 5.39, 18.84], [-12.43, 2.16, 19.09], [-10.36, 3.24, 20.52], [-12.44, 4.55, 21.73], [-10.37, 1.45, 22.61], [-12.41, 6.36, 23.7], [-10.31, 5.14, 24.74], [-8.29, 2.68, 6.54], [-6.22, 3.17, 8.11], [-8.29, 4.24, 9.63], [-6.22, 0.93, 9.66], [-8.29, 6.45, 11.21], [-6.21, 5.39, 12.63], [-8.28, 2.16, 12.89], [-6.21, 3.24, 14.31], [-8.28, 4.32, 15.73], [-6.21, 1.08, 15.99], [-8.28, 0.0, 17.41], [-6.21, 5.39, 18.84], [-8.28, 2.16, 19.09], [-6.21, 3.24, 20.52], [-8.29, 4.57, 21.66], [-6.21, 1.45, 22.61], [-8.28, 6.37, 23.62], [-6.26, 5.14, 24.74], [-4.15, 2.68, 6.54], [-2.07, 3.17, 8.11], [-4.14, 4.24, 9.63], [-2.07, 0.93, 9.66], [-4.14, 6.45, 11.21], [-2.07, 5.39, 12.63], [-4.14, 2.16, 12.89], [-2.07, 3.24, 14.31], [-4.14, 4.32, 15.73], [-2.07, 1.08, 15.99], [-4.14, 0.0, 17.41], [-2.07, 5.39, 18.84], [-4.14, 2.16, 19.09], [-2.07, 3.24, 20.52], [-4.13, 4.56, 21.72], [-2.1, 1.42, 22.56], [-4.16, 6.36, 23.69], [-2.06, 5.32, 24.89], [-0.0, 2.68, 6.54], [-14.5, 3.17, 8.11], [-0.0, 4.24, 9.63], [-14.5, 0.93, 9.66], [-0.0, 6.45, 11.21], [-14.5, 5.39, 12.63], [0.0, 2.16, 12.89], [-14.5, 3.24, 14.31], [0.0, 4.32, 15.73], [-14.5, 1.08, 15.99], [0.0, 0.0, 17.41], [-14.5, 5.39, 18.84], [0.0, 2.16, 19.09], [-14.5, 3.24, 20.51], [-16.57, 4.51, 21.76], [-14.47, 1.41, 22.54], [-0.0, 6.41, 23.65], [-14.52, 5.36, 24.94], [-7.36, 5.53, 49.46], [-8.28, 0.67, 47.91], [-7.36, 5.53, 46.37], [-8.29, 0.67, 43.32], [-7.37, 5.53, 41.78], [-8.29, 0.67, 40.23], [-7.37, 5.53, 37.13], [-8.29, 0.67, 35.58], [-7.37, 5.53, 34.03], [-8.3, 0.68, 30.98], [-7.38, 5.53, 29.43], [-8.3, 0.68, 27.88], [-10.12, 0.67, 49.46], [-11.04, 2.29, 47.91], [-10.13, 0.68, 46.37], [-11.05, 2.29, 43.32], [-10.14, 0.67, 41.78], [-11.05, 2.29, 40.23], [-10.13, 0.67, 37.13], [-11.05, 2.29, 35.58], [-10.13, 0.68, 34.03], [-11.05, 2.3, 30.99], [-10.15, 0.68, 29.44], [-11.07, 2.3, 27.89], [-7.36, 2.29, 49.46], [-8.28, 3.91, 47.91], [-7.36, 2.29, 46.37], [-8.29, 3.91, 43.32], [-7.37, 2.29, 41.78], [-8.29, 3.91, 40.23], [-7.37, 2.29, 37.13], [-8.29, 3.91, 35.58], [-7.37, 2.29, 34.03], [-8.29, 3.92, 30.98], [-7.38, 2.3, 29.43], [-8.3, 3.92, 27.88], [-10.12, 3.91, 49.46], [-11.04, 5.53, 47.91], [-10.13, 3.91, 46.37], [-11.05, 5.53, 43.32], [-10.14, 3.91, 41.78], [-11.05, 5.53, 40.23], [-10.13, 3.91, 37.13], [-11.05, 5.53, 35.58], [-10.13, 3.91, 34.03], [-11.05, 5.53, 30.99], [-10.14, 3.92, 29.44], [-11.08, 5.54, 27.91], [-12.89, 5.53, 49.46], [-13.8, 0.67, 47.91], [-12.89, 5.53, 46.37], [-13.81, 0.67, 43.32], [-12.9, 5.53, 41.78], [-13.81, 0.67, 40.23], [-12.9, 5.53, 37.13], [-13.81, 0.67, 35.58], [-12.9, 5.53, 34.03], [-13.83, 0.68, 31.0], [-12.91, 5.53, 29.46], [-13.82, 0.69, 27.91], [-15.65, 0.67, 49.46], [-16.56, 2.29, 47.91], [-15.65, 0.68, 46.37], [-0.0, 2.29, 43.32], [-15.66, 0.67, 41.78], [-0.0, 2.29, 40.23], [-15.66, 0.67, 37.13], [-0.0, 2.29, 35.58], [-15.66, 0.68, 34.03], [-0.01, 2.29, 30.99], [-15.67, 0.68, 29.45], [-0.02, 2.29, 27.9], [-12.89, 2.29, 49.46], [-13.8, 3.91, 47.91], [-12.89, 2.29, 46.37], [-13.81, 3.91, 43.32], [-12.9, 2.29, 41.78], [-13.81, 3.91, 40.23], [-12.9, 2.29, 37.13], [-13.81, 3.91, 35.58], [-12.9, 2.29, 34.03], [-13.82, 3.91, 31.0], [-12.9, 2.3, 29.46], [-13.82, 3.9, 27.92], [-15.65, 3.91, 49.46], [-16.56, 5.53, 47.91], [-15.65, 3.91, 46.37], [-0.0, 5.53, 43.32], [-15.66, 3.91, 41.78], [-0.0, 5.53, 40.23], [-15.66, 3.91, 37.13], [-0.0, 5.53, 35.58], [-15.66, 3.91, 34.03], [-0.01, 5.53, 31.0], [-15.66, 3.91, 29.45], [-0.01, 5.53, 27.9], [-1.84, 5.53, 49.46], [-2.76, 0.67, 47.91], [-1.84, 5.53, 46.37], [-2.77, 0.67, 43.32], [-1.85, 5.53, 41.78], [-2.77, 0.67, 40.23], [-1.85, 5.53, 37.13], [-2.77, 0.67, 35.58], [-1.85, 5.53, 34.03], [-2.77, 0.68, 31.0], [-1.86, 5.53, 29.45], [-2.78, 0.68, 27.91], [-4.6, 0.67, 49.46], [-5.52, 2.29, 47.91], [-4.6, 0.68, 46.37], [-5.53, 2.29, 43.32], [-4.61, 0.67, 41.78], [-5.53, 2.29, 40.23], [-4.61, 0.67, 37.13], [-5.53, 2.29, 35.58], [-4.61, 0.68, 34.03], [-5.55, 2.3, 31.0], [-4.62, 0.68, 29.46], [-5.53, 2.3, 27.9], [-1.84, 2.29, 49.46], [-2.76, 3.91, 47.91], [-1.84, 2.29, 46.37], [-2.77, 3.91, 43.32], [-1.85, 2.29, 41.78], [-2.77, 3.91, 40.23], [-1.85, 2.29, 37.13], [-2.77, 3.91, 35.58], [-1.85, 2.29, 34.03], [-2.77, 3.91, 31.0], [-1.86, 2.29, 29.45], [-2.78, 3.9, 27.91], [-4.6, 3.91, 49.46], [-5.52, 5.53, 47.91], [-4.6, 3.91, 46.37], [-5.53, 5.53, 43.32], [-4.61, 3.91, 41.78], [-5.53, 5.53, 40.23], [-4.61, 3.91, 37.13], [-5.53, 5.53, 35.58], [-4.61, 3.91, 34.03], [-5.54, 5.53, 31.0], [-4.62, 3.91, 29.46], [-5.51, 5.54, 27.92]], "relaxed_positions_A": [[-12.43, 2.68, 6.54], [-10.36, 3.17, 8.11], [-12.43, 4.24, 9.63], [-10.36, 0.93, 9.66], [-12.43, 6.45, 11.21], [-10.36, 5.39, 12.63], [-12.43, 2.16, 12.89], [-10.36, 3.24, 14.31], [-12.43, 4.32, 15.73], [-10.36, 1.08, 15.99], [-12.43, 0.0, 17.41], [-10.36, 5.39, 18.84], [-12.43, 2.16, 19.09], [-10.36, 3.24, 20.51], [-12.44, 4.52, 21.73], [-10.37, 1.44, 22.57], [-12.42, 6.37, 23.65], [-10.32, 5.17, 24.75], [-8.29, 2.68, 6.54], [-6.22, 3.17, 8.11], [-8.29, 4.24, 9.63], [-6.22, 0.93, 9.66], [-8.29, 6.45, 11.21], [-6.21, 5.39, 12.63], [-8.28, 2.16, 12.89], [-6.21, 3.24, 14.31], [-8.28, 4.32, 15.73], [-6.21, 1.08, 15.99], [-8.28, 0.0, 17.41], [-6.21, 5.39, 18.84], [-8.28, 2.16, 19.09], [-6.21, 3.24, 20.51], [-8.29, 4.55, 21.67], [-6.21, 1.45, 22.57], [-8.28, 6.39, 23.61], [-6.24, 5.17, 24.74], [-4.15, 2.68, 6.54], [-2.07, 3.17, 8.11], [-4.14, 4.24, 9.63], [-2.07, 0.93, 9.66], [-4.14, 6.45, 11.21], [-2.07, 5.39, 12.63], [-4.14, 2.16, 12.89], [-2.07, 3.24, 14.31], [-4.14, 4.32, 15.73], [-2.07, 1.08, 15.99], [-4.14, 0.0, 17.41], [-2.07, 5.39, 18.84], [-4.14, 2.16, 19.09], [-2.07, 3.24, 20.51], [-4.13, 4.53, 21.72], [-2.09, 1.4, 22.52], [-4.16, 6.37, 23.65], [-2.07, 5.34, 24.89], [-0.0, 2.68, 6.54], [-14.5, 3.17, 8.11], [-0.0, 4.24, 9.63], [-14.5, 0.93, 9.66], [-0.0, 6.45, 11.21], [-14.5, 5.39, 12.63], [0.0, 2.16, 12.89], [-14.5, 3.24, 14.31], [0.0, 4.32, 15.73], [-14.5, 1.08, 15.99], [0.0, 0.0, 17.41], [-14.5, 5.39, 18.84], [0.0, 2.16, 19.09], [-14.5, 3.24, 20.5], [-16.57, 4.5, 21.77], [-14.48, 1.39, 22.51], [-0.0, 6.41, 23.63], [-14.51, 5.37, 24.92], [-7.39, 5.53, 49.54], [-8.31, 0.67, 48.0], [-7.39, 5.53, 46.45], [-8.32, 0.68, 43.41], [-7.4, 5.53, 41.86], [-8.32, 0.68, 40.31], [-7.4, 5.53, 37.21], [-8.31, 0.68, 35.66], [-7.4, 5.53, 34.12], [-8.29, 0.67, 30.99], [-7.38, 5.53, 29.45], [-8.3, 0.67, 27.9], [-10.15, 0.68, 49.54], [-11.07, 2.29, 48.0], [-10.15, 0.68, 46.45], [-11.08, 2.29, 43.41], [-10.16, 0.68, 41.86], [-11.08, 2.29, 40.31], [-10.16, 0.68, 37.21], [-11.08, 2.29, 35.66], [-10.16, 0.68, 34.12], [-11.05, 2.29, 31.0], [-10.14, 0.67, 29.46], [-11.06, 2.29, 27.91], [-7.39, 2.29, 49.54], [-8.31, 3.91, 48.0], [-7.39, 2.3, 46.45], [-8.32, 3.91, 43.41], [-7.4, 2.29, 41.86], [-8.32, 3.91, 40.31], [-7.4, 2.29, 37.21], [-8.31, 3.91, 35.66], [-7.4, 2.29, 34.12], [-8.29, 3.91, 30.99], [-7.38, 2.29, 29.45], [-8.3, 3.91, 27.9], [-10.15, 3.91, 49.54], [-11.07, 5.53, 48.0], [-10.15, 3.91, 46.45], [-11.08, 5.53, 43.41], [-10.16, 3.91, 41.86], [-11.08, 5.53, 40.31], [-10.16, 3.91, 37.21], [-11.08, 5.53, 35.66], [-10.16, 3.91, 34.12], [-11.05, 5.53, 31.01], [-10.14, 3.91, 29.46], [-11.07, 5.53, 27.94], [-12.91, 5.53, 49.54], [-13.83, 0.67, 48.0], [-12.91, 5.53, 46.45], [-13.84, 0.68, 43.41], [-12.92, 5.53, 41.86], [-13.84, 0.68, 40.31], [-12.92, 5.53, 37.21], [-13.84, 0.68, 35.66], [-12.92, 5.53, 34.12], [-13.82, 0.67, 31.01], [-12.91, 5.53, 29.48], [-13.81, 0.68, 27.93], [-15.67, 0.68, 49.54], [-16.59, 2.29, 48.0], [-15.68, 0.68, 46.45], [-0.03, 2.29, 43.41], [-15.68, 0.68, 41.86], [-0.03, 2.29, 40.31], [-15.68, 0.68, 37.21], [-0.03, 2.29, 35.66], [-15.68, 0.68, 34.12], [-0.01, 2.29, 31.0], [-15.66, 0.67, 29.46], [-0.01, 2.29, 27.91], [-12.91, 2.29, 49.54], [-13.83, 3.91, 48.0], [-12.91, 2.3, 46.45], [-13.84, 3.91, 43.41], [-12.92, 2.29, 41.86], [-13.84, 3.91, 40.31], [-12.92, 2.29, 37.21], [-13.84, 3.91, 35.66], [-12.92, 2.29, 34.12], [-13.82, 3.91, 31.02], [-12.9, 2.29, 29.48], [-13.81, 3.9, 27.93], [-15.67, 3.91, 49.54], [-16.59, 5.53, 48.0], [-15.68, 3.91, 46.45], [-0.03, 5.53, 43.41], [-15.68, 3.91, 41.86], [-0.03, 5.53, 40.31], [-15.68, 3.91, 37.21], [-0.03, 5.53, 35.66], [-15.68, 3.91, 34.12], [-0.01, 5.53, 31.0], [-15.66, 3.91, 29.46], [-0.01, 5.53, 27.92], [-1.87, 5.53, 49.54], [-2.78, 0.67, 48.0], [-1.87, 5.53, 46.45], [-2.79, 0.68, 43.41], [-1.88, 5.53, 41.86], [-2.79, 0.68, 40.31], [-1.88, 5.53, 37.21], [-2.79, 0.68, 35.66], [-1.88, 5.53, 34.12], [-2.77, 0.67, 31.01], [-1.86, 5.53, 29.46], [-2.78, 0.68, 27.93], [-4.63, 0.68, 49.54], [-5.54, 2.29, 48.0], [-4.63, 0.68, 46.45], [-5.55, 2.29, 43.41], [-4.64, 0.68, 41.86], [-5.55, 2.29, 40.31], [-4.64, 0.68, 37.21], [-5.55, 2.29, 35.66], [-4.64, 0.68, 34.12], [-5.54, 2.29, 31.01], [-4.62, 0.68, 29.48], [-5.52, 2.29, 27.92], [-1.87, 2.29, 49.54], [-2.78, 3.91, 48.0], [-1.87, 2.3, 46.45], [-2.79, 3.91, 43.41], [-1.88, 2.29, 41.86], [-2.79, 3.91, 40.31], [-1.88, 2.29, 37.21], [-2.79, 3.91, 35.66], [-1.88, 2.29, 34.12], [-2.77, 3.91, 31.01], [-1.85, 2.29, 29.47], [-2.78, 3.9, 27.93], [-4.63, 3.91, 49.54], [-5.54, 5.53, 48.0], [-4.63, 3.91, 46.45], [-5.55, 5.53, 43.41], [-4.64, 3.91, 41.86], [-5.55, 5.53, 40.31], [-4.64, 3.91, 37.21], [-5.55, 5.53, 35.66], [-4.64, 3.91, 34.12], [-5.54, 5.53, 31.01], [-4.62, 3.91, 29.47], [-5.52, 5.53, 27.94]], "largest_force_eV_per_A": 0.035}, "notes_on_the_results": {"warnings": ["CaCl₂'s bare levels, and so the dipole, are those of its partly filled plane, and may be far from a real surface's. So may the line-up, where the crystals hardly bond."]}, "run_times": ["structure search with the learned potential PET-MAD and D3 (216 atoms): 308 s on 16 vCPUs (AMD EPYC).", "r²SCAN+rVV10 potentials and edges of a bulk crystal in our DFT code, 2 runs (6 atoms): 4 to 5 s each on 16 vCPUs (AMD EPYC, Intel Xeon).", "HSE06 band edges of a bulk crystal in our DFT code, 2 runs (6 atoms): 6 to 8 s each on 16 vCPUs (AMD EPYC).", "r²SCAN+rVV10 relaxation of a slab in our DFT code (216 atoms): 466 s on 60 vCPUs (Intel Xeon).", "r²SCAN+rVV10 single point of a slab in our DFT code (216 atoms): 196 s on 60 vCPUs (Intel Xeon).", "r²SCAN+rVV10 relaxation of a slab in our DFT code, 2 runs (72 to 144 atoms): 97 to 118 s each on 16 vCPUs (Intel Xeon).", "r²SCAN+rVV10 single point of a slab in our DFT code, 2 runs (72 to 144 atoms): 87 to 159 s each on 16 vCPUs (Intel Xeon)."]}